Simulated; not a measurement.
{"formula": "Na3PtH4", "space_group": "Cmcm", "property": "phonon spectrum", "method": {"name": "harmonic phonons by finite displacements in r²SCAN", "program": "The DFT code for the forces and phonopy 4.13 for the interpolation, with our own scripts for the force constants and sums", "known_error": "In our tests on crystals that r²SCAN makes metals without moments, the entropy at 298 K was typically 2% from the measured one and at worst 13% too low (13 crystals), the highest optical frequency at Γ, without any longitudinal shift, typically 4% and at worst 14% (14), and the zone's boundary wasn't tested."}, "notes": ["The force constants are from frozen waves at 6 distinct wavevectors, on a superlattice that is at least 9 Å across. The softest waves were calculated again with more k-points.", "The electrons are smeared by 0.15 eV, which weakens any anomaly that comes from the Fermi surface.", "The sums over the modes are given whether or not the crystal survives to each temperature, and leave out anharmonicity, thermal expansion and the electrons' part.", "The k-points can move a metal's low modes far: in our tests a denser mesh raised one by half in one metal, and made a large imaginary one real in another.", "An instability that the Fermi surface causes between the calculated wavevectors could be missed, as could a weak one to a uniform strain.", "The Debye temperature is that of a Debye spectrum with the same mean frequency, and can lie far from the usual one, which rests on the sound waves.", "The dispersion's lines are in the reciprocal axes of the conventional cell, and run from Γ up to the wave that doubles the primitive cell. A point with * is interpolated, which is least sure for the lowest branches, and can make a real mode imaginary. On a superlattice under 10 Å across, a low mode with * can be off by half or more, as one was in our test of HfVGe.", "Wavevectors q are in the reciprocal axes of the conventional cell. After ≡ comes the shortest equivalent one.", "The values leave out spin–orbit coupling."], "caution": "Some of these results are doubtful; see the notes after them.", "values": {"has_imaginary_modes": null, "highest_frequency_cm-1": 2052, "optical_frequencies_at_gamma_cm-1": [38, 47, 77, 94, 107, 108, 110, 114, 114, 132, 136, 143, 144, 147, 151, 168, 170, 187, 192, 201, 201, 240, 262, 320, 330, 519, 521, 549, 559, 723, 724, 902, 903, 911, 911, 919, 920, 1655, 1662, 1666, 1721, 2023, 2028, 2039, 2040], "frequencies_at_zone_boundary_cm-1": {"q = (0, 0, 1/2)": [25, 25, 28, 28, 59, 59, 104, 104, 104, 104, 113, 113, 134, 134, 147, 147, 151, 151, 168, 168, 184, 184, 200, 200, 242, 242, 317, 317, 521, 521, 546, 546, 723, 723, 902, 902, 910, 910, 920, 920, 1656, 1656, 1693, 1693, 2014, 2014, 2042, 2042], "q = (1, 0, 0) ≡ (0, 1, 0)": [30, 48, 55, 64, 69, 81, 86, 87, 97, 99, 118, 122, 131, 135, 142, 149, 153, 159, 166, 168, 181, 187, 202, 218, 229, 245, 337, 353, 528, 530, 546, 553, 719, 722, 900, 902, 907, 908, 917, 918, 1670, 1670, 1684, 1719, 2024, 2025, 2040, 2052], "q = (1/2, 1/2, 0)": [46, 50, 52, 54, 70, 70, 71, 80, 97, 99, 114, 118, 120, 125, 141, 146, 146, 153, 157, 170, 178, 180, 189, 190, 203, 203, 258, 263, 522, 525, 559, 562, 688, 688, 901, 901, 909, 910, 917, 919, 1659, 1662, 1688, 1697, 2017, 2019, 2041, 2047], "q = (1/2, 1/2, 1/2)": [51, 51, 63, 63, 70, 70, 78, 78, 100, 100, 110, 110, 121, 121, 144, 144, 149, 149, 162, 162, 181, 181, 194, 194, 203, 203, 260, 260, 524, 524, 559, 559, 689, 689, 901, 901, 909, 909, 918, 918, 1667, 1667, 1689, 1689, 2020, 2020, 2044, 2044], "q = (1, 0, 1/2) ≡ (0, 1, 1/2)": [52, 52, 62, 62, 72, 72, 89, 89, 99, 99, 111, 111, 136, 136, 145, 145, 161, 161, 175, 175, 175, 175, 210, 210, 242, 242, 345, 345, 529, 529, 554, 554, 721, 721, 901, 901, 907, 907, 917, 917, 1660, 1660, 1705, 1705, 2023, 2023, 2047, 2047]}, "dispersion_cm-1": {"(ζ, 0, 0)": {"ζ = 0": [0, 0, 0, 38, 47, 77, 94, 107, 108, 110, 114, 114, 132, 136, 143, 144, 147, 151, 168, 170, 187, 192, 201, 201, 240, 262, 320, 330, 519, 521, 549, 559, 723, 724, 902, 903, 911, 911, 919, 920, 1655, 1662, 1666, 1721, 2023, 2028, 2039, 2040], "ζ = 1/2*": [32, 55, 59, 60, 62, 65, 79, 89, 98, 103, 106, 116, 120, 126, 130, 145, 150, 159, 162, 171, 171, 178, 184, 195, 201, 209, 257, 263, 522, 525, 559, 563, 686, 691, 901, 901, 909, 909, 917, 918, 1654, 1666, 1693, 1695, 2009, 2026, 2041, 2047], "ζ = 1": [30, 48, 55, 64, 69, 81, 86, 87, 97, 99, 118, 122, 131, 135, 142, 149, 153, 159, 166, 168, 181, 187, 202, 218, 229, 245, 337, 353, 528, 530, 546, 553, 719, 722, 900, 902, 907, 908, 917, 918, 1670, 1670, 1684, 1719, 2024, 2025, 2040, 2052]}, "(0, ζ, 0)": {"ζ = 0": [0, 0, 0, 38, 47, 77, 94, 107, 108, 110, 114, 114, 132, 136, 143, 144, 147, 151, 168, 170, 187, 192, 201, 201, 240, 262, 320, 330, 519, 521, 549, 559, 723, 724, 902, 903, 911, 911, 919, 920, 1655, 1662, 1666, 1721, 2023, 2028, 2039, 2040], "ζ = 1/2*": [25, 33, 46, 56, 59, 69, 79, 98, 103, 104, 119, 126, 129, 135, 146, 147, 148, 157, 168, 173, 176, 187, 204, 211, 234, 254, 331, 339, 523, 526, 547, 556, 721, 723, 901, 903, 909, 909, 918, 919, 1659, 1662, 1700, 1702, 2023, 2027, 2040, 2047], "ζ = 1": [30, 48, 55, 64, 69, 81, 86, 87, 97, 99, 118, 122, 131, 135, 142, 149, 153, 159, 166, 168, 181, 187, 202, 218, 229, 245, 337, 353, 528, 530, 546, 553, 719, 722, 900, 902, 907, 908, 917, 918, 1670, 1670, 1684, 1719, 2024, 2025, 2040, 2052]}, "(0, 0, ζ)": {"ζ = 0": [0, 0, 0, 38, 47, 77, 94, 107, 108, 110, 114, 114, 132, 136, 143, 144, 147, 151, 168, 170, 187, 192, 201, 201, 240, 262, 320, 330, 519, 521, 549, 559, 723, 724, 902, 903, 911, 911, 919, 920, 1655, 1662, 1666, 1721, 2023, 2028, 2039, 2040], "ζ = 1/4*": [13, 14, 32, 34, 41, 74, 98, 106, 106, 109, 111, 115, 132, 135, 144, 146, 149, 151, 168, 169, 186, 189, 200, 200, 239, 254, 318, 324, 520, 521, 547, 554, 723, 723, 902, 903, 910, 911, 919, 920, 1655, 1658, 1676, 1712, 2016, 2022, 2040, 2042], "ζ = 1/2": [25, 25, 28, 28, 59, 59, 104, 104, 104, 104, 113, 113, 134, 134, 147, 147, 151, 151, 168, 168, 184, 184, 200, 200, 242, 242, 317, 317, 521, 521, 546, 546, 723, 723, 902, 902, 910, 910, 920, 920, 1656, 1656, 1693, 1693, 2014, 2014, 2042, 2042]}}, "density_of_states": {"bin_width_cm-1": 200, "percent_of_modes": [48, 10, 8, 4, 12, 0, 0, 0, 8, 0, 8]}, "mean_frequency_cm-1": 579, "mean_frequency_by_element_cm-1": {"Na": 146, "Pt": 84, "H": 1028}, "debye_temperature_of_the_mean_frequency_K": 1111, "widest_gap_cm-1": 730, "branch_groups": [{"branches": 28, "range_cm-1": [0, 353], "kinetic_energy_percent": {"Na": 64, "Pt": 21, "H": 15}}, {"branches": 2, "range_cm-1": [519, 530], "kinetic_energy_percent": {"H": 98}}, {"branches": 2, "range_cm-1": [546, 563], "kinetic_energy_percent": {"H": 99}}, {"branches": 2, "range_cm-1": [686, 724], "kinetic_energy_percent": {"H": 98}}, {"branches": 6, "range_cm-1": [900, 920], "kinetic_energy_percent": {"H": 99}}, {"branches": 4, "range_cm-1": [1650, 1721], "kinetic_energy_percent": {"H": 99}}, {"branches": 2, "range_cm-1": [2009, 2028], "kinetic_energy_percent": {"H": 100}}, {"branches": 2, "range_cm-1": [2039, 2052], "kinetic_energy_percent": {"H": 100}}], "zero_point_energy_meV_per_atom": 107.7, "vibrational_free_energy_meV_per_atom": {"50 K": 107, "100 K": 104, "200 K": 90, "298 K": 69, "600 K": -26, "1000 K": -200}, "vibrational_entropy_J_per_K_mol_atoms": {"50 K": 3.2, "100 K": 8.8, "200 K": 17.4, "298 K": 23.5, "600 K": 36.3, "1000 K": 47.2}, "isochoric_heat_capacity_J_per_K_mol_atoms": {"50 K": 5.6, "100 K": 10.4, "200 K": 14.2, "298 K": 16.4, "600 K": 20.2, "1000 K": 22.5}, "isochoric_specific_heat_at_298_K_J_per_g_K": 0.488, "mean_on_site_force_constant_N_per_m": {"Na": 33, "Pt": 329, "H": 87}, "rms_displacement_along_one_axis_at_298_K_Å": null, "rms_displacement_along_one_axis_at_0_K_Å": null, "rms_displacement_by_axis_at_298_K_Å": null}, "structure": {"cell": {"a": 4.85, "b": 9.711, "c": 9.616}, "sites": [["Na", "4c", 0, 0.0229, 0.25], ["Na", "8f", 0, 0.3247, 0.0813], ["Pt", "4c", 0, 0.6985, 0.25], ["H", "8f", 0, 0.183, 0.6264], ["H", "8f", 0, 0.4255, 0.6332]], "relaxed_in": "r²SCAN", "starting_structure": "a guess, made by putting other elements into another crystal's structure, and relaxing or resizing it with learned potentials"}, "ground_state": {"method": "r²SCAN", "program": "dft", "energy_above_hull_meV_per_atom": 5, "magnetic_order": "none"}, "notes_on_the_results": {"notes": ["The zone's boundary is listed only where a wave doubles the cell. The softest mode there has 80% of its kinetic energy on Pt and 18% on Na, and moves the atoms mostly along a. H moves furthest.", "A mode at Γ or on the zone's boundary is too soft, beside the calculation's noise, to be sure of its frequency or that it's real, so the displacements are unsettled and may be far off, and the sums at 50 to 200 K are less sure than the rest."]}, "run_times": {"this_property": ["r²SCAN single point (16 atoms, 192 k-points): 43 s on 4 vCPUs (AMD EPYC).", "r²SCAN single point, 107 runs: from 7 s (16 atoms, 192 k-points) to 2.8 min (32 atoms, 256 k-points) on 16 vCPUs, summing to 94 min.", "phonopy, phonon spectrum and thermal properties from given force constants (16 atoms): 2 s on 4 vCPUs (AMD EPYC).", "phonopy, phonon density of states from given force constants (16 atoms): 2 s on 4 vCPUs (AMD EPYC).", "phonopy, phonon dispersion from given force constants (16 atoms): 2 s on 4 vCPUs (AMD EPYC).", "Together these used 25 vCPU-hours."]}}